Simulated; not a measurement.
{"material": "amorphous Ge₉Ga₈S₄₆.₅Te₃₆.₅", "family": "chalcogenide glasses", "design": {"Ge": 9, "As": 0, "Sb": 0, "Si": 0, "Ga": 8, "chalcogens": {"S": 56, "Te": 44}}, "nominal_atomic_percent": {"Ge": 9, "Ga": 8, "S": 46.48, "Te": 36.52}, "method": "One small cell of this glass, which a learned potential quenched from the melt. r²SCAN-D3 in the DFT code relaxed the atoms without spin, in a cell whose volume the potential had set, and HSE06 was run on the result. A gap lies between a cell's highest filled and lowest empty levels at Γ. The gap without tail states leaves about four orbitals per hundred atoms out of each band. The formation energy is from the elements' crystals, with no correction. The quench is many orders of magnitude faster than any real melt's, and the glass has no hydrogen or pores, so a deposited film may be denser or lighter. This composition may crystallise or unmix when it is really melted. In tests r²SCAN-D3 lowered the potential's resting cells by 20 to 75 meV/atom, so the potential's structures are approximate.", "check_against_measurements": "None of these values has been checked against measurements.", "atoms_in_the_cell": {"Ga": 6, "Ge": 7, "S": 37, "Te": 29}, "shows_crystalline_order": false, "formation_energy_ev_per_atom": -0.141, "r2scan_gap_ev": 0.203, "r2scan_gap_without_tail_states_ev": 1.304, "hse06_gap_ev": 0.329, "hse06_gap_without_tail_states_ev": 1.736, "relaxation": {"converged": true, "steps": 18, "energy_change_ev": -3.546, "largest_force_left_ev_per_angstrom": 0.054}, "structure_from_the_learned_potential": {"cubic_cell_side_angstrom": 13.322, "positions_angstrom": {"Ga": [[9.915, 4.272, 12.1], [3.289, 3.151, 5.097], [5.064, 3.015, 8.133], [0.237, 6.669, 8.192], [11.88, 8.118, 5.441], [6.977, 1.861, 5.513]], "Ge": [[10.678, 1.609, 8.862], [12.547, 3.608, 6.948], [6.345, 4.558, 3.442], [13.082, 8.046, 2.128], [12.965, 2.515, 11.288], [0.007, 2.407, 4.291], [11.869, 2.785, 1.181]], "S": [[3.269, 2.132, 7.074], [11.905, 1.379, 2.927], [12.325, 1.214, 12.975], [11.494, 10.377, 5.498], [1.794, 8.345, 3.025], [4.486, 5.155, 8.686], [1.812, 3.066, 11.394], [11.898, 4.417, 11.013], [8.367, 3.194, 10.834], [5.191, 1.648, 10.013], [0.586, 7.562, 6.169], [9.349, 1.381, 10.678], [2.944, 5.383, 5.149], [12.628, 4.455, 4.883], [5.314, 2.597, 4.0], [6.108, 0.912, 1.44], [6.678, 12.933, 5.745], [2.017, 2.209, 3.461], [12.774, 1.164, 9.525], [8.193, 7.45, 5.013], [7.158, 3.051, 7.369], [11.483, 7.237, 3.383], [12.09, 10.004, 1.511], [13.11, 1.489, 6.33], [0.643, 4.432, 8.399], [11.687, 7.36, 9.416], [2.033, 7.353, 9.439], [8.864, 6.302, 11.793], [5.38, 11.388, 10.317], [6.359, 4.915, 1.309], [0.923, 9.18, 12.157], [8.482, 4.428, 4.19], [0.173, 4.307, 1.424], [9.845, 3.623, 0.944], [8.76, 2.377, 4.179], [3.684, 10.933, 5.607], [10.45, 3.555, 7.773]], "Te": [[10.222, 12.981, 7.213], [3.385, 7.881, 1.257], [4.471, 10.452, 0.897], [0.042, 11.33, 4.297], [9.802, 7.185, 6.826], [5.138, 6.327, 4.93], [2.662, 1.359, 12.907], [7.059, 13.004, 12.93], [7.592, 8.983, 0.961], [8.663, 10.885, 2.647], [5.059, 2.796, 0.249], [2.525, 12.143, 1.969], [5.515, 8.928, 7.479], [3.134, 10.42, 11.139], [4.713, 5.1, 11.063], [9.403, 10.507, 10.607], [9.985, 7.834, 13.209], [7.237, 7.699, 9.232], [0.211, 11.122, 13.266], [9.559, 12.708, 0.707], [4.225, 13.063, 8.976], [13.226, 6.391, 0.095], [5.443, 7.747, 11.434], [1.724, 12.263, 6.279], [4.819, 12.45, 4.143], [2.236, 9.564, 8.604], [7.41, 9.684, 5.434], [8.075, 11.904, 8.569], [11.697, 9.746, 9.231]]}}, "structure_relaxed_by_dft": {"cubic_cell_side_angstrom": 13.322, "positions_angstrom": {"Ga": [[9.864, 4.521, 12.151], [3.345, 2.933, 4.795], [4.877, 3.377, 7.945], [0.257, 6.504, 8.426], [12.018, 8.149, 5.536], [6.882, 1.783, 5.814]], "Ge": [[10.573, 1.647, 8.891], [12.654, 3.443, 7.038], [6.559, 4.164, 3.485], [13.283, 7.943, 2.309], [12.832, 2.665, 11.317], [13.308, 2.259, 4.36], [11.87, 3.089, 1.303]], "S": [[3.25, 2.225, 6.915], [11.685, 1.619, 2.991], [12.246, 1.495, 13.094], [11.572, 10.366, 5.433], [1.874, 8.573, 3.346], [4.166, 5.493, 8.42], [1.715, 3.151, 11.53], [11.873, 4.608, 11.097], [8.312, 3.516, 10.815], [5.138, 2.213, 9.972], [0.694, 7.574, 6.457], [9.065, 1.63, 10.568], [3.151, 5.192, 4.616], [12.971, 4.359, 5.029], [5.424, 2.279, 3.957], [5.731, 0.882, 1.09], [6.106, 13.118, 6.589], [1.925, 1.793, 3.427], [12.62, 1.137, 9.711], [8.416, 6.909, 4.929], [6.995, 3.423, 7.28], [11.695, 7.11, 3.526], [12.167, 9.887, 1.723], [13.054, 1.304, 6.384], [0.744, 4.319, 8.469], [11.61, 7.418, 9.293], [1.831, 7.422, 9.79], [8.89, 6.62, 11.984], [4.334, 12.122, 9.481], [6.4, 4.602, 1.298], [0.954, 9.103, 12.289], [8.667, 3.77, 4.193], [0.398, 4.35, 1.606], [9.947, 4.085, 1.035], [8.715, 1.729, 4.523], [3.757, 10.57, 5.628], [10.536, 3.555, 7.753]], "Te": [[10.274, 12.889, 7.352], [3.564, 7.383, 2.18], [4.249, 9.638, 0.562], [0.076, 11.485, 4.39], [10.019, 6.987, 6.859], [5.392, 6.0, 4.994], [2.435, 1.105, 12.582], [6.547, 13.019, 12.479], [8.12, 9.003, 1.281], [8.815, 11.437, 2.267], [4.716, 2.971, 0.439], [2.812, 11.614, 1.63], [6.114, 8.93, 7.357], [2.622, 10.833, 10.778], [5.002, 5.565, 10.654], [9.226, 10.134, 10.368], [10.363, 8.076, 13.183], [7.935, 7.772, 9.085], [0.251, 10.989, 0.108], [9.143, 12.956, 13.291], [3.225, 0.893, 9.78], [0.351, 6.371, 0.263], [5.611, 8.226, 10.73], [1.974, 12.16, 6.246], [5.435, 11.931, 4.597], [1.627, 9.427, 8.479], [7.452, 9.146, 4.892], [8.04, 11.893, 8.549], [12.004, 9.826, 9.222]]}}, "run_times": ["a learned potential's quench at 0.5 K/ps in LAMMPS, 4 melts to a run, 4 runs (400 atoms): 4,258 to 5,428 s each on 4 vCPUs (AMD EPYC, Intel Xeon).", "a learned potential's quench of 6 small cells in LAMMPS (79 atoms): 326 s on 4 vCPUs (AMD EPYC).", "r²SCAN-D3 relaxation, 6 runs (79 to 83 atoms): 118 to 317 s each on 16 vCPUs (AMD EPYC, Intel Xeon).", "r²SCAN-D3 single point, 6 runs (79 to 83 atoms): 8 to 37 s each on 16 vCPUs (AMD EPYC, Intel Xeon).", "HSE06 single point, 6 runs (79 to 83 atoms): 19 to 37 s each on 16 vCPUs (AMD EPYC, Intel Xeon)."]}